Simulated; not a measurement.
{"formula": "FeSc7Cl12", "space_group": "R-3", "property": "effective masses", "method": {"name": "r²SCAN without spin–orbit coupling or phonons, as the bare bands' conductivity masses, averaged over each edge's carriers at 300 K", "program": "The DFT code and BoltzTraP2 26.3.1"}, "notes": ["A carrier's mass is the harmonic mean over directions.", "The distance to the next band is the least at one k-point, among the states within 0.1 eV of the edge.", "The masses are averaged over magnetic domains.", "The moments are held in their order, which a real crystal may have lost at 300 K. Another order, even of nearly the same energy, can halve or double a heavy mass.", "Values are capped at 50 mₑ. A heavier mass is only rough, and the interpolation's noise can make it far too light.", "The remaining notes are on the crystal's structure and ground state.", "r²SCAN can choose the wrong magnetic order, or give one to a crystal that really has none."], "caution": "Some of these results are doubtful; see the notes after them.", "values": {"electron_mass_mₑ": 15, "electron_masses_by_direction_mₑ": {"in the ab plane": "over 50", "along c": 6.2}, "electron_density_of_states_mass_mₑ": 8.8, "effective_density_of_conduction_states_at_300_K_per_cm3": 6.5e+20, "distance_to_the_next_conduction_band_of_its_spin_eV": 0.0, "hole_mass_mₑ": 3.2, "hole_masses_by_direction_mₑ": {"in the ab plane": 3.8, "along c": 2.4}, "hole_density_of_states_mass_mₑ": 3.8, "effective_density_of_valence_states_at_300_K_per_cm3": 1.9e+20, "distance_to_the_next_valence_band_of_its_spin_eV": 0.0}, "structure": {"cell": {"a": 13.297, "c": 9.189}, "sites": [["Fe", "3a", 0, 0, 0], ["Sc", "3b", 0, 0, 0.5], ["Sc", "18f", 0.0437, 0.1664, 0.8572], ["Cl", "18f", 0.0213, 0.5851, 0.6573], ["Cl", "18f", 0.0468, 0.1693, 0.3363]], "relaxed_in": "r²SCAN", "starting_structure": "a guess, made by putting other elements into another crystal's structure, and relaxing or resizing it with learned potentials"}, "ground_state": {"method": "r²SCAN", "program": "dft", "energy_above_hull_meV_per_atom": 0, "magnetic_order": "antiferromagnetic"}, "notes_on_the_results": {"notes": ["Electrons: 54 mₑ in the ab plane and 6.15 along c, with a harmonic mean of 15.0. Their density-of-states mass, with all bands and valleys, is 8.76 mₑ. At the edge's own wavevector, the next band of its spin lies 0.06 eV higher. Among the states within 0.1 eV of the edge, that vertical distance falls to zero.", "The gap of these bands, 0.12 eV, is well under HSE06's, 0.50, but HSE06 can overstate the gaps of such compounds, so either may be the nearer.", "The real crystal may be a metal, without these band edges.", "The magnetic cell is twice as large as the crystal's primitive cell. That folds the bands, so the next band can be the same one, brought from another wavevector.", "The remaining notes are on the crystal's structure and ground state.", "Without a U, the gap in r²SCAN of a compound with moments on an open d shell can be several times too narrow."], "on_the_method": {"known_error": "We have no test on magnets or on bands as narrow as its electrons' and holes', whose masses depend strongly on the functional, and whose real carriers often hop as small polarons."}}, "run_times": {"this_property": ["r²SCAN single point with band energies, 5 runs (40 atoms, 108 k-points, spin-polarised): from 2.3 min (bands at 38 k-points) to 9.6 min (bands at 320 k-points) on 16 vCPUs, summing to 24 min.", "BoltzTraP2, band interpolation and Boltzmann transport (40 atoms, 22 bands, 489 irreducible k-points): 8 s on 4 vCPUs (AMD EPYC).", "Together these used 6.3 vCPU-hours."]}}